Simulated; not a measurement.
{"formula": "Ta4NiP", "space_group": "I422", "property": "Bader charges", "method": {"name": "r²SCAN, with Bader's analysis of the density", "program": "our DFT code", "known_error": "In our tests on over 100 crystals, our DFT code's and VASP's mean charges of an element differed by 0.01 e in the median, and by about 0.3 e at most, in perchlorates, where our DFT code's match a calculation with all the electrons."}, "notes": ["A Bader charge is not an oxidation state: in a salt it's usually smaller, and in an alloy it also counts how the atoms share the space.", "Our own script averages the atoms' charges, and gives any maximum of the density on a bond between two like atoms of a non-metal or metalloid to those atoms.", "Electrons between the atoms, as in an electride, count as an atom's unless the density has a maximum there.", "The values leave out spin–orbit coupling."], "caution": "The crystal's structure or ground state is in some doubt; see the notes after the results.", "values": {"mean_charges_e": {"Ta": 0.71, "Ni": -1.18, "P": -1.67}, "mean_basin_volumes_Å3": {"Ta": 15.6, "Ni": 13.5, "P": 16.4}}, "structure": {"cell": {"a": 6.124, "c": 4.927}, "sites": [["Ta", "8j", 0.1604, 0.6604, 0.25], ["Ni", "2a", 0, 0, 0], ["P", "2b", 0, 0, 0.5]], "relaxed_in": "r²SCAN", "starting_structure": "a guess, made by putting other elements into another crystal's structure, and relaxing or resizing it with learned potentials"}, "ground_state": {"method": "r²SCAN", "program": "our DFT code", "energy_above_hull_meV_per_atom": 9, "magnetic_order": "none"}, "notes_on_the_results": {"notes": ["The remaining notes are on the crystal's structure and ground state.", "The crystal lies 9 meV per atom above another structure of this formula, one from our own calculations in space group P4/nbm."]}, "run_times": {"this_property": ["Our DFT code, r²SCAN single point with Bader charges (6 atoms, 10×10×10 k-mesh): 41 s on 4 vCPUs (AMD EPYC)."]}}